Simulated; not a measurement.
{"property": "nucleation of a metal on a surface: a small cluster, flat against heaped", "metal": "Pd", "atoms": 6, "substrate": "Si(111), with one CH₃ on each top Si atom", "series": ["Pd clusters on Si(111), with one CH₃ on each top Si atom, by the number of atoms", "Clusters of 6 atoms on Si(111), with one CH₃ on each top Si atom, by the metal", "Clusters of 6 Pd atoms, by the substrate"], "slab": "The slab was cut from the bulk crystal, with 3 bilayers and an H-capped back. The lowest bilayer and its H are held. Its cell has 99 atoms. A cluster on top may be only metastable, and bindings can't be compared between metals here.", "method": "Plane-wave PAW DFT, with a dipole correction, a 2×2 k-mesh and 0.03 eV of Gaussian smearing, from which the energies are extrapolated to none. r²SCAN+rVV10 (cutoff 510 eV) chose the structures. PBEsol (510 eV) and rev-vdW-DF2 (510 eV) relaxed those again wherever they give a value, with no wider search. All are on r²SCAN+rVV10's lattice. HSE06+D3(BJ) (510 eV) gives single points on r²SCAN+rVV10's structures. In the DFT code each final energy had a search for lower electronic states with collinear spins, which doesn't try every magnetic order. There is no spin–orbit, zero-point or thermal term, and no vibrations were calculated. The free atom is in each method's lowest state, which needn't be the real atom's.", "search": "The learned potentials PET-MAD-S v1.6.0 and PET-OMat-S v1.0.0 (with D3) and a third one relaxed 634 random, grown and altered starts, some of them as deep as the lone adatom, and any that split or came within 4.3 Å of its periodic image was dropped. r²SCAN+rVV10 at 450 eV on a 1×1 k-mesh shifted off Γ began to relax 25 of their low structures, and went on with 9, of which 5 had the full settings. A potential also chose some of the relaxations' steps, but every structure here ends on DFT's own forces (at most 0.06 eV/Å, or 0.08 in the other relaxed methods).", "definitions": "A cluster is heaped if an atom sits on top of others, or stands over 1.2 Å above one and clearly further from the slab, so an upright one counts. Any other is called flat, and can be tilted, puckered or even three-dimensional. Either may be a saddle. One under which a bond of the slab has parted counts apart, as reacted. Reactions, alloying and defects weren't searched for. But for their difference, the energies are of the lower of flat and heaped, and a positive binding is a gain.", "known_errors": "This method missed our own marks against measurements. In r²SCAN+rVV10, dimers' binding on metals had a median error of 47% (0.09 eV; always guessing the measured median gives 34%), too strong in 6 of 14, with the right sign in 10 of 11 changes over 0.1 eV. Lone atoms' binding, nearly all on metals, had a median error of 26% (0.53 eV; always guessing the measured median gives 15%), too strong in 21 of 26, with the right sign in 48 of 62 changes over 0.1 eV. Whether the flat cluster of six is the lower gave the observed wetting in 50 of 59 pairs, and wrongly said 'wets' in 9 and 'does not wet' in 0, while guessing that metals alone are wetted gets 50. No nitride, silica or passivated face was among these. A search of twice the effort from another seed, on 25 random pairs of this sort, ended over 0.1 eV lower for 8 of 129 structures and as much higher for 1 (by at most 1.2 eV, or 11% of that one's binding against free atoms). It found 6 forms that the first hadn't, and missed 3. With a denser mesh (and a metal one layer thicker) or a wider sheet, the binding per atom of 12 clusters of four against free atoms moved by at most 0.09 eV (2%). Heaped less flat moved by at most 0.11 eV (10% of its mean size), but for one case whose new search missed the lowest heap, by 2.0 eV.", "doubts": ["Bulk Pd is magnetic in r²SCAN+rVV10, which the real metal isn't.", "Some of these results are doubtful; see the notes after them."], "energies_eV": {"binding per atom, against lone adatoms": {"r²SCAN+rVV10": -1.03, "PBEsol": -1.3, "rev-vdW-DF2": -0.85, "HSE06+D3(BJ)": -1.19}, "binding of the last atom, against a lone adatom": {"r²SCAN+rVV10": -7.15}, "energy per atom over the bulk metal": {"r²SCAN+rVV10": 1.92, "PBEsol": 1.8, "rev-vdW-DF2": 1.82}, "binding per atom, against free atoms": {"r²SCAN+rVV10": 2.52, "PBEsol": 2.64, "rev-vdW-DF2": 2.2, "HSE06+D3(BJ)": 1.96}, "binding against two clusters, of 4 and 2 atoms": {"r²SCAN+rVV10": -7.53, "PBEsol": -8.97, "HSE06+D3(BJ)": -8.6}, "binding against two clusters, of 3 and 3 atoms": {"r²SCAN+rVV10": 3.22, "PBEsol": 2.72, "rev-vdW-DF2": 3.0}}, "agreement_on_the_sign": {"binding per atom, against lone adatoms": "all 4 methods agree"}, "forms_not_found": {"flat": "Of the flat structures that r²SCAN+rVV10 followed, 10 became heaped."}, "reacted_over_the_lowest_intact_in_r²SCAN+rVV10_eV": -8.33, "structures_in_r²SCAN+rVV10": {"surface_cell_ang": [[11.53, 0.0], [-5.77, 9.99]], "heaped": {"shape": "three-dimensional", "raised_atoms": 2, "distances_between_neighbours_ang": [2.51, 2.52, 2.6, 2.61, 2.62, 2.64, 2.68, 2.71, 2.75, 2.82], "each_atom's_nearest_in_the_slab_ang": ["H 2.00, H 2.01, C 2.33", "H 2.04, H 2.14, C 2.49", "H 2.02, H 2.22, C 2.74", "H 1.90, H 2.10, C 2.37", "Si 2.39, Si 2.41, Si 2.41, Si 2.50, Si 2.50, Si 2.51", "H 3.69"], "heights_over_the_clean_slab's_highest_atom_but_H_ang": [1.09, 2.24, 1.97, 1.94, -1.55, 3.62], "largest_move_of_a_slab_atom_but_H_ang": 0.7, "atoms'_Hirshfeld_moments_muB": [0.3, 0.4, 0.3, 0.4, 0.0, 0.6], "moment_of_the_cell_muB": 2.0, "highest_filled_and_lowest_empty_level_on_the_mesh_from_the_vacuum_eV": [-4.19, -4.0], "binding_within_the_cluster_lifted_off_and_frozen_eV": 11.3, "binding_of_that_frozen_cluster_to_the_slab_eV": 3.83, "distance_to_its_periodic_image_ang": 7.8, "atoms_from_its_middle_ang": ["Pd 0.32 1.04 -0.46", "Pd -1.90 0.75 0.68", "Pd 2.05 -0.85 0.42", "Pd -0.49 -1.45 0.39", "Pd -0.24 0.22 -3.10", "Pd 0.26 0.28 2.07"], "nearest_slab_atoms_ang": ["H -1.16 -2.29 -1.18", "H 2.23 0.86 -1.00", "H 1.46 2.54 -1.18", "H 3.32 -0.99 -1.14", "H -2.90 0.53 -1.08", "H 0.70 -2.25 -1.15", "H -1.98 2.11 -0.97", "C 2.19 1.81 -1.61", "C -0.21 -2.68 -1.62", "Si -2.31 1.39 -3.34", "Si -0.23 -2.16 -3.45", "Si 1.81 1.45 -3.44", "C -2.79 1.57 -1.48", "Si -0.25 2.49 -4.15", "Si 1.73 -0.90 -4.15", "Si -2.20 -0.91 -4.16", "H 2.98 -2.75 -1.07", "C 3.66 -2.00 -1.47", "H -0.21 -3.76 -1.48", "H -0.70 3.79 -1.10", "H -3.72 2.11 -1.35", "H -3.16 -1.94 -1.05", "H 3.16 2.28 -1.43", "H 4.66 -2.16 -1.07"]}, "reacted": {"shape": "three-dimensional", "distances_between_neighbours_ang": [2.72, 2.8, 2.81, 2.86, 2.88, 2.89], "each_atom's_nearest_in_the_slab_ang": ["Si 2.37, Si 2.39, Si 2.48, Si 2.50, Si 2.51, Si 2.52", "Si 2.41, Si 2.47, Si 2.50, Si 2.60, Si 2.72", "Si 2.38, Si 2.39, Si 2.48, Si 2.56, Si 2.57, Si 2.58", "Si 2.37, Si 2.43, Si 2.45, Si 2.49, Si 2.60, Si 2.69", "Si 2.46, Si 2.47, Si 2.53, Si 2.65, Si 2.71, Si 2.74", "Si 2.37, Si 2.43, Si 2.48, Si 2.53, Si 2.59, Si 2.65"], "heights_over_the_clean_slab's_highest_atom_but_H_ang": [-2.49, -3.71, -2.45, -3.59, -3.7, -3.86], "slab_bonds_parted": {"Si–Si": 3}, "largest_move_of_a_slab_atom_but_H_ang": 1.07, "atoms'_Hirshfeld_moments_muB": [0.0, 0.0, 0.0, 0.0, 0.0, 0.0], "moment_of_the_cell_muB": 0.0, "highest_filled_and_lowest_empty_level_on_the_mesh_from_the_vacuum_eV": [-3.46, -3.01], "distance_to_its_periodic_image_ang": 5.9, "atoms_from_its_middle_ang": ["Pd -0.65 2.86 0.81", "Pd 0.23 0.49 -0.41", "Pd -2.28 -0.18 0.85", "Pd -1.42 -2.66 -0.29", "Pd 1.25 -2.13 -0.40", "Pd 2.87 1.62 -0.56"], "nearest_slab_atoms_ang": ["Si -2.88 2.10 0.54", "Si 1.04 2.15 -1.96", "Si -0.75 -1.16 -2.00", "Si -0.38 -1.44 1.57", "Si 1.46 1.90 1.40", "Si -2.69 -2.53 1.78", "Si 3.15 -1.20 -1.65", "Si 3.18 -1.36 0.92", "Si 1.26 -0.11 -2.58", "Si 5.04 2.04 -1.69", "Si -0.44 0.79 2.21", "Si -0.68 5.34 0.67", "Si -0.76 -3.49 -2.54", "Si -2.63 4.23 1.50", "Si 1.26 4.25 1.67", "Si 1.51 -2.66 2.05", "Si 3.08 3.22 -2.51", "Si -4.54 -1.40 0.71", "Si -4.56 0.81 1.53", "Si 5.10 1.97 0.73", "Si -2.63 -4.71 0.75", "Si 3.39 0.77 1.90", "Si -2.70 -4.59 -1.66", "Si 1.18 -4.52 -1.67", "Si 1.22 -4.63 0.76", "Si 3.09 -3.42 -2.50", "H -2.19 3.26 3.75", "Si -0.90 3.28 -2.53", "H -3.92 0.08 3.81"]}}, "states_in_HSE06+D3(BJ)": {"heaped": {"moment_of_the_cell_muB": 2.0, "highest_filled_and_lowest_empty_level_on_the_mesh_from_the_vacuum_eV": [-4.37, -3.54]}, "clean slab": {"band_edges_from_the_vacuum_on_a_3x3_mesh_through_Gamma_eV": [-4.23, -2.56]}}, "lone_adatom": {"binding_against_the_free_atom_eV": {"r²SCAN+rVV10": 3.55, "PBEsol": 3.95, "rev-vdW-DF2": 3.05, "HSE06+D3(BJ)": 3.15}, "in_r²SCAN+rVV10": {"each_atom's_nearest_in_the_slab_ang": ["Si 2.37, Si 2.37, Si 2.37, Si 2.49, Si 2.50, Si 2.50"], "heights_over_the_clean_slab's_highest_atom_but_H_ang": [-2.91], "largest_move_of_a_slab_atom_but_H_ang": 0.14, "atoms'_Hirshfeld_moments_muB": [0.0], "moment_of_the_cell_muB": 0.0, "highest_filled_and_lowest_empty_level_on_the_mesh_from_the_vacuum_eV": [-3.73, -2.7]}}, "free_atom's_unpaired_electrons": {"r²SCAN+rVV10": 0.0, "PBEsol": 0.0, "rev-vdW-DF2": 0.0, "HSE06+D3(BJ)": 0.0}, "bulk_metal_cohesive_energy_eV": {"r²SCAN+rVV10": 4.44, "PBEsol": 4.44, "rev-vdW-DF2": 4.02}, "clean_slab_in_r²SCAN+rVV10": {"band_edges_from_the_vacuum_on_a_3x3_mesh_through_Gamma_eV": [-3.96, -2.72]}, "other_runs": "Those of the lone adatom, the clean slab and the other references are in this pair's record of two atoms, and each smaller cluster's in its own.", "notes_on_the_results": {"doubts": ["The lone adatom lies 2.9 Å below the slab's highest atom but H, and so in the surface or a hollow of it.", "An atom of the flat cluster of 5 lies 4.1 Å below the slab's highest atom but H, and so in the surface or a hollow of it.", "An atom of the heaped cluster lies 1.6 Å below the slab's highest atom but H, and so in the surface or a hollow of it.", "In r²SCAN+rVV10 the lone adatom has sunk into the surface, while 5 of the 6 atoms of the cluster that the energies use lie over 1.5 Å higher. So its bindings against lone adatoms include the cost of bringing those up, and don't say how atoms bind when they meet on top of the surface.", "The lowest clusters of 2, 4 and 5 lie at another depth than this size's, by over 1.5 Å. So a binding that counts from such a one includes a change of place, and can be large and of either sign.", "With 2, 3, 5 and 6 Pd a reacted structure lies lower in r²SCAN+rVV10, so the intact ones that the energies use are only metastable."]}, "run_times": ["relaxations with a learned potential, and not DFT, 4 runs (105 atoms): 2 to 32 s each on one shared H100.", "search for a cluster's structures on the learned potential PET-MAD-S v1.6.0 (105 atoms): 1,074 s on 8 vCPUs (AMD EPYC).", "search for a cluster's structures on the learned potential PET-OMat-S v1.0.0 (105 atoms): 797 s on 8 vCPUs (AMD EPYC).", "r²SCAN+rVV10 points of a first look at a cluster (first steps chosen on PET-MAD-S v1.6.0, corrected to them), in the DFT code, 4 runs (105 atoms): 109 to 326 s each on 8 vCPUs (AMD EPYC, Intel Xeon).", "r²SCAN+rVV10 points of a first look at a cluster (first steps chosen on PET-OMat-S v1.0.0, corrected to them), in the DFT code, 15 runs (105 atoms): 69 to 147 s each on 8 vCPUs (AMD EPYC, AMD EPYC 9755, Intel Xeon).", "r²SCAN+rVV10 points of a first look at a cluster, in the DFT code, 4 runs (105 atoms): 55 to 235 s each on 8 vCPUs (AMD EPYC, Intel Xeon).", "r²SCAN+rVV10 points that relax a cluster (first steps chosen on PET-OMat-S v1.0.0, corrected to them), in the DFT code, 6 runs (105 atoms): 78 to 1,119 s each on 8 vCPUs (AMD EPYC, AMD EPYC 9755, Intel Xeon).", "r²SCAN+rVV10 points that relax a cluster (first steps chosen on PET-MAD-S v1.6.0, corrected to them), in the DFT code, 2 runs (105 atoms): 38 to 316 s each on 8 vCPUs (AMD EPYC).", "r²SCAN+rVV10 points that relax a cluster, with the search for lower states (first steps chosen on PET-OMat-S v1.0.0, corrected to them), in the DFT code, 3 runs (105 atoms): 302 to 583 s each on 16 vCPUs (AMD EPYC, Intel Xeon).", "search for a cluster's structures at the lone adatom's depth, on the learned potential PET-MAD-S v1.6.0, 2 runs (105 atoms): 221 to 339 s each on 16 vCPUs (AMD EPYC).", "search for a cluster's structures at the lone adatom's depth, on the learned potential PET-OMat-S v1.0.0, 2 runs (105 atoms): 279 to 282 s each on 16 vCPUs (AMD EPYC).", "r²SCAN+rVV10 points that relax a cluster, with the search for lower states (first steps chosen on PET-MAD-S v1.6.0, corrected to them), in the DFT code (105 atoms): 324 s on 16 vCPUs (Intel Xeon).", "r²SCAN+rVV10 points of a first look at a cluster (first steps chosen on PET-MAD-S v1.6.0, corrected to them), in the DFT code (105 atoms): 21 s on one H100.", "r²SCAN+rVV10 points of a first look at a cluster (first steps chosen on PET-OMat-S v1.0.0, corrected to them), in the DFT code (105 atoms): 19 s on one H100.", "r²SCAN+rVV10 points that relax a cluster (first steps chosen on PET-OMat-S v1.0.0, corrected to them), in the DFT code (105 atoms): 23 s on one H100.", "r²SCAN+rVV10 points that relax a cluster, with the search for lower states (first steps chosen on PET-OMat-S v1.0.0, corrected to them), in the DFT code (105 atoms): 34 s on one H100.", "PBEsol points that relax a cluster, with the search for lower states (first steps chosen on PET-OMat-S v1.0.0, corrected to them), in the DFT code (105 atoms): 371 s on 16 vCPUs (AMD EPYC).", "rev-vdW-DF2 points that relax a cluster, with the search for lower states (first steps chosen on PET-OMat-S v1.0.0, corrected to them), in the DFT code (105 atoms): 734 s on 16 vCPUs (Intel Xeon).", "HSE06+D3(BJ) single point of a cluster on its slab, with the search for lower states, in the DFT code (105 atoms): 61 s on one H100.", "r²SCAN+rVV10 single points of a cluster lifted off its slab, with the search for lower states, in the DFT code (6 atoms): 476 s on 8 vCPUs (Intel Xeon)."]}